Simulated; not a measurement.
{"formula": "KGeBS4", "space_group": "P2_1", "property": "Bader charges", "method": {"name": "r²SCAN, with Bader's analysis of the density", "program": "our DFT code", "known_error": "In our tests on over 100 crystals, our DFT code's and VASP's mean charges of an element differed by 0.01 e in the median, and by about 0.3 e at most, in perchlorates, where our DFT code's match a calculation with all the electrons."}, "notes": ["Sites are numbered by element in the order of the structure's list, and are given only where an element's atoms differ by 0.05 e or more.", "A Bader charge is not an oxidation state: in a salt it's usually smaller, and in an alloy it also counts how the atoms share the space.", "Our own script averages the atoms' charges, and gives any maximum of the density on a bond between two like atoms of a non-metal or metalloid to those atoms.", "The remaining notes are on the crystal's structure and ground state.", "The gap in r²SCAN is typically 20 to 30% too narrow, by our tests."], "structure": {"cell": {"a": 6.487, "b": 15.308, "c": 7.106, "beta": 109.93}, "sites": [["K", "2a", 0.043, 0, 0.1507], ["K", "2a", 0.4488, 0.1991, 0.8146], ["Ge", "2a", 0.0774, 0.3186, 0.2933], ["Ge", "2a", 0.3486, 0.514, 0.4863], ["B", "2a", 0.2014, 0.6806, 0.5401], ["B", "2a", 0.413, 0.8626, 0.711], ["S", "2a", 0.0643, 0.1829, 0.3896], ["S", "2a", 0.1243, 0.6123, 0.2893], ["S", "2a", 0.1998, 0.3976, 0.5756], ["S", "2a", 0.2558, 0.8594, 0.9008], ["S", "2a", 0.2872, 0.3383, 0.1083], ["S", "2a", 0.3032, 0.7895, 0.4814], ["S", "2a", 0.3771, 0.9836, 0.6178], ["S", "2a", 0.4217, 0.6065, 0.7391]], "relaxed_in": "r²SCAN", "starting_structure": "a guess, made by putting other elements into another crystal's structure, and relaxing or resizing it with learned potentials"}, "values": {"mean_charges_e": {"K": 0.86, "Ge": 1.43, "B": 1.6, "S": -0.97}, "charges_of_unlike_sites_e": {"S1": -0.97, "S2": -0.99, "S3": -0.8, "S4": -0.97, "S5": -0.96, "S6": -1.18, "S7": -0.94, "S8": -0.99}, "mean_basin_volumes_Å3": {"K": 22.7, "Ge": 12.8, "B": 3.9, "S": 31.5}}, "ground_state": {"method": "r²SCAN", "program": "our DFT code", "energy_above_hull_meV_per_atom": 0, "magnetic_order": "none"}, "run_times": {"this_property": ["Our DFT code, r²SCAN single point with Bader charges (28 atoms, 60 k-points): 20 s on 16 vCPUs (AMD EPYC)."]}}